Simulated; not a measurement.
{"formula": "Ra3In2O6", "space_group": "I4/mmm", "property": "effective masses", "method": {"name": "r²SCAN without spin–orbit coupling or phonons, as the bare bands' conductivity masses, averaged over each edge's carriers at 300 K", "program": "The DFT code and BoltzTraP2 26.3.1", "known_error": "In our tests against HSE06 with spin–orbit coupling, r²SCAN's mean masses were 8% off for the electrons of 12 semiconductors and 13% off for the holes of nine, which were mostly too light."}, "notes": ["A carrier's mass is the harmonic mean over directions.", "The distance to the next band is the least at one k-point, among the states within 0.1 eV of the edge.", "Values are capped at 50 mₑ. A heavier mass is only rough, and the interpolation's noise can make it far too light.", "Coordinates of k are in the reciprocal axes of the conventional cell.", "The remaining notes are on the crystal's structure and ground state.", "Nearly all the compounds of Ra from which the hull is built are copies of like elements' compounds, so a missing competing phase is likelier than usual.", "The gap of an oxide of Zn, Cd, In or tetravalent Sn in r²SCAN is often half the real one."], "values": {"electron_mass_mₑ": 0.31, "electron_masses_by_direction_mₑ": {"in the ab plane": 0.26, "along c": 0.46}, "electron_density_of_states_mass_mₑ": 0.3, "effective_density_of_conduction_states_at_300_K_per_cm3": 4.2e+18, "conduction_bottom_at": "Γ", "distance_to_the_next_conduction_band_eV": 1.41, "hole_mass_mₑ": 1.2, "hole_masses_by_direction_mₑ": {"in the ab plane": 0.82, "along c": "over 50"}, "hole_density_of_states_mass_mₑ": 2.7, "effective_density_of_valence_states_at_300_K_per_cm3": 1.1e+20, "valence_top_at": "zone-boundary point k = (0.5, 0.5, 0)", "distance_to_the_next_valence_band_eV": 0.0}, "structure": {"cell": {"a": 4.248, "c": 22.428}, "sites": [["Ra", "2a", 0, 0, 0], ["Ra", "4e", 0, 0, 0.1832], ["In", "4e", 0, 0, 0.3971], ["O", "4e", 0, 0, 0.3042], ["O", "8g", 0, 0.5, 0.0853]], "relaxed_in": "r²SCAN", "starting_structure": "a guess, made by putting other elements into another crystal's structure, with its cell estimated from like compounds, by learned potentials and a fit to DFT's volumes"}, "ground_state": {"method": "r²SCAN", "program": "dft", "energy_above_hull_meV_per_atom": 0, "magnetic_order": "none"}, "notes_on_the_results": {"notes": ["Holes, whose edge lies at the zone-boundary point k = (0.5, 0.5, 0): 0.82 mₑ in the ab plane and over 800 along c, with a harmonic mean of 1.23. Their density-of-states mass, with all bands and valleys, is 2.65 mₑ. At the edge's own wavevector, the next band lies 0.02 eV lower. Among the states within 0.1 eV of the edge, that vertical distance falls to zero."]}, "run_times": {"this_property": ["r²SCAN single point with band energies, 3 runs (11 atoms, 49 k-points): from 8 s (bands at 1 k-point) to 25 s (bands at 91 k-points) on 4 vCPUs (Intel Xeon), summing to 47 s.", "r²SCAN single point with band energies, 4 runs (11 atoms, 49 k-points): from 8 s (bands at 244 k-points) to 15 s (bands at 149 k-points) on 16 vCPUs, summing to 43 s.", "BoltzTraP2, band interpolation and Boltzmann transport (11 atoms, 6 bands, 479 irreducible k-points): 13 s on 4 vCPUs (AMD EPYC).", "Together these used 15 vCPU-minutes."]}}